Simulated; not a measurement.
{"material": "Fm-3m PrH₂(111) on Fm-3m YN(100)", "family": "metals on semiconductors and insulators", "design": {"substrate": "YN", "film": "PrH2", "fit": 1}, "method": "One abrupt interface between two stoichiometric slabs in vacuum, at 0 K, with the film strained to the substrate. Indices are on the axes of each space group's standard setting. Each crystal was relaxed beforehand in r²SCAN+rVV10 in VASP. The learned potential PET-MAD ranked its faces and endings, and with D3 chose the arrangement, and but for magnetic metals and some other magnets set the film's thinning and inner displacements and each slab's far face, which DFT holds as they are. r²SCAN+rVV10 in our DFT code (PAW, 480 eV, dipole correction) relaxed up to 6 Å on each side of the interface, and the same atoms of each slab alone, for up to three pairs of endings. The values are those of the pair with the highest work of separation less the cost of its two cuts, which is the potential's less what the bare slabs gain in DFT. Band edges are those of the unstrained bulk crystals in HSE06, plus any spin–orbit shift from r²SCAN in VASP, lined up by the atoms' potentials in each slab's middle, and followed to the interface along any field there.", "check_against_measurements": {"summary": "The barriers were compared with published measurements on 249 pairs, whatever face was measured and with a pair's two barriers related by its measured gap, and were 0.45 eV off for electrons and 0.53 for holes (root mean square), with the largest misses on wide gaps. Their differences between two substrates under one metal beat predicting none, though for electrons only narrowly without the gaps of over 5 eV, but those between two metals on one substrate didn't: they were 0.44 eV off against 0.38, though 70% of those measured at 0.2 eV or more had the right sign. The works were compared with those of 62 pairs, mostly from liquid drops on ceramics or glass and then raised by 28% (the median by which the solid metals' calculated surface energies exceed their liquids' measured surface tensions), and were 0.76 J/m² too high on average, most of all on nitrides, SiC and diamond, and their differences were worse than predicting none (1.04 against 0.54 J/m²). The dipole is unchecked. Where two metals' barriers were calculated to differ by 0.65 eV or more, the measured difference was typically a third of that, so a ranking of metals is the calculation's, and may not hold in real contacts. The 25 electron barriers that were calculated at 0.6 eV or less, with 1.5 eV or more for holes, were 0.5 eV too low on average. About a fifth of the library was added after this comparison: most of its magnets, ordered alloys and semimetals, every crystal of over 24 atoms, and those with Pr, Nd or a noble gas. Eleven electron barriers with those metals, seven of them Cr's, were then 0.77 eV off, or 0.43 without Cr on BN, which was 2.2 eV too low. Three more were stopped unfinished.", "properties": {"electron barrier": {"bar": "missed, with an error in a change of substrate of 0.63 eV, against a bar of 0.40 and 1.31 for predicting no change", "least_change_taken_as_resolved": "0.65 eV"}, "hole barrier": {"bar": "missed, with an error in a change of substrate of 0.80 eV, against a bar of 0.40 and 1.71 for predicting no change", "least_change_taken_as_resolved": "0.8 eV"}}, "failed": {"a barrier's change between two metals on one substrate": "an error of 0.44 eV, against a bar of 0.40 and 0.38 for predicting no change", "work of separation": "an error in a change of 1.04 J/m², against a bar of 0.45 and 0.54 for predicting no change"}}, "known_limit": "Against measurements of liquid metals on crystals with a gap, this method's works of separation did worse than predicting no change. They are those of ideal, clean faces, and can be many times the measured ones, above all on diamond, SiC and nitrides. Our DFT code often warns that a k-mesh, which is shifted off Γ, lacks the crystal's symmetry. For 107 bulk crystals with that warning, the HSE06 gaps were within 0.1 eV of VASP's. Its effect on the slabs is untested.", "warnings": ["The 4f electrons of Pr are held in the core, as for a trivalent atom, by pslibrary's PAW files with an added f projector that was set by agreement with VASP.", "Nothing tests how far the two crystals would react in time, or whether this interface could be grown. Other faces, endings or oxygen contents can give very different values."], "caution": "Some of these results are doubtful; see the notes after them.", "substrate": {"formula": "YN", "space_group": "Fm-3m", "lattice_lengths_A": [4.887, 4.887, 4.887], "face": "(100)", "cells_in_the_ending": 1, "outer_planes_before_relaxing": "YN, YN at 2.4 Å", "on_the_relaxed_bare_face": "each element's outermost atom lies at a depth of 0.0 Å for Y and 0.0 Å for N", "hse06_gap_eV": 1.06, "r2scan_rvv10_gap_without_spin_orbit_coupling_eV": 0.55, "spin_orbit_coupling_included": true, "bare_ionisation_energy_eV": 3.98, "bare_electron_affinity_eV": 2.92}, "film": {"formula": "PrH2", "space_group": "Fm-3m", "lattice_lengths_A": [5.542, 5.542, 5.542], "face": "(111)", "cells_in_the_ending": 1, "outer_planes_before_relaxing": "H, Pr at 0.8 Å, H at 1.6 Å", "on_the_relaxed_bare_face": "each element's outermost atom lies at a depth of 0.0 Å for H and 0.9 Å for Pr", "note": "The lattice lengths are the unstrained crystal's, and the bare levels the strained film's.", "bare_work_function_eV": 2.82}, "fit": "7 cells of PrH₂(111) on 8 of YN(100), with [1-21] along [011], in 95.5 Å² and 244 atoms; the film is strained by +1.8% and +0.8% in the plane and −0.4% along its normal", "values": {"electron_barrier_eV": -0.29, "hole_barrier_eV": 1.35, "work_of_separation_J_per_m2": 1.16, "shortest_distance_across_A": 2.29, "interface_dipole_eV": 0.19}, "standard_errors": {"electron_barrier_eV": 0.29, "hole_barrier_eV": 0.29, "interface_dipole_eV": 0.29}, "definitions": {"electron_barrier_eV": "The substrate's conduction edge less the Fermi level.", "hole_barrier_eV": "The Fermi level less the substrate's valence edge.", "work_of_separation_J_per_m2": "The energy to part the interface into two relaxed slabs, with the film still strained.", "shortest_distance_across_A": "The shortest distance between an atom of the substrate and one of the film.", "interface_dipole_eV": "How far joining raises the film's levels against the substrate's, from where a common vacuum level puts them.", "standard_errors": "Rough allowances for tied endings, a field in a slab, charge in r²SCAN's bands or a semimetal's gap on the k-mesh. They aren't statistical, and leave out the method's own error."}, "search": ["the learned potential PET-MAD, with D3's dispersion, relaxed 32 placings, and has a work of separation of 1.27 J/m² for this one", "YN ends, before relaxing and in one cell of its face, in YN, YN at 2.4 Å", "PrH₂ ends, before relaxing and in one cell of its face, in H, Pr at 0.8 Å, H at 1.6 Å", "the potential has no spin, and was given La in place of Pr"], "other_endings": [], "bonding": "shortest distance across 2.29 Å (H–Y, the film's atom first); contacts within 1.17 times their covalent radii and 0.7 Å of both atoms' shortest: H–Y 6.3 per nm² at 2.29–2.44 Å, Pr–N 5.2 per nm² at 2.72–2.98 Å, Pr–Y 2.1 per nm² at 3.41 Å", "structure": {"cell_A": [[-6.911, 0.0, 0.0], [-3.455, -13.822, 0.0], [0.0, 0.0, 50.4]], "symbols": "Y N Y N Y N Y N Y N Y N Y N Y N Y N Y N Y N Y N Y N Y N Y N Y N Y N Y N Y N Y N Y N Y N Y N Y N Y N Y N Y N Y N Y N Y N Y N Y N Y N Y N Y N Y N Y N Y N Y N Y N Y N Y N Y N Y N Y N Y N Y N Y N Y N Y N Y N Y N Y N Y N Y N Y N Y N Y N Y N Y N Y N Y N Y N Y N Y N Y N Y N Y N Y N Y N Y N Y N Y N Y N Y N Y N Y N Y N Y N Y N H Pr H H Pr H H Pr H H Pr H H Pr H H Pr H H Pr H H Pr H H Pr H H Pr H H Pr H H Pr H H Pr H H Pr H H Pr H H Pr H H Pr H H Pr H H Pr H H Pr H H Pr H H Pr H H Pr H H Pr H H Pr H H Pr H H Pr H H Pr H", "substrate_atoms": 160, "positions_from_the_learned_potential_A": [[-5.18, -8.64, 7.48], [-3.46, -6.91, 7.52], [-6.91, -10.37, 9.86], [-5.19, -8.64, 9.84], [-5.18, -8.64, 12.31], [-3.46, -10.37, 12.31], [-3.46, -6.91, 14.76], [-5.18, -8.64, 14.76], [-5.18, -8.64, 17.2], [-6.91, -6.91, 17.2], [-6.91, -10.37, 19.64], [-5.18, -8.64, 19.64], [-5.18, -8.64, 22.09], [-3.46, -10.37, 22.09], [-6.91, -10.37, 24.53], [-5.18, -8.64, 24.53], [-5.19, -8.64, 26.94], [-6.88, -6.91, 26.99], [-6.92, -10.38, 29.35], [-5.19, -8.64, 29.59], [-5.18, -5.18, 7.48], [-3.46, -3.46, 7.52], [-6.91, -6.91, 9.86], [-5.19, -5.18, 9.84], [-5.18, -5.18, 12.31], [-3.46, -6.91, 12.31], [-3.46, -3.46, 14.76], [-5.18, -5.18, 14.76], [-5.18, -5.18, 17.2], [-6.91, -3.46, 17.2], [-6.91, -6.91, 19.64], [-5.18, -5.18, 19.64], [-5.18, -5.18, 22.09], [-3.46, -6.91, 22.09], [-6.91, -6.91, 24.53], [-5.18, -5.18, 24.53], [-5.19, -5.18, 26.96], [-6.9, -3.45, 27.01], [-6.92, -6.9, 29.35], [-5.2, -5.14, 29.54], [-5.18, -1.73, 7.48], [-3.46, -0.0, 7.52], [-6.91, -3.46, 9.86], [-5.19, -1.73, 9.84], [-5.18, -1.73, 12.31], [-3.46, -3.46, 12.31], [-3.46, -0.0, 14.76], [-5.18, -1.73, 14.76], [-5.18, -1.73, 17.2], [-0.0, -0.0, 17.2], [-6.91, -3.46, 19.64], [-5.18, -1.73, 19.64], [-5.18, -1.73, 22.09], [-3.46, -3.46, 22.09], [-6.91, -3.46, 24.53], [-5.18, -1.73, 24.53], [-5.18, -1.72, 26.98], [-3.47, -13.81, 27.03], [-6.9, -3.41, 29.36], [-5.2, -1.64, 29.45], [-8.64, -8.64, 7.48], [-6.92, -6.91, 7.52], [-3.45, -10.37, 9.86], [-8.64, -8.64, 9.84], [-8.64, -8.64, 12.31], [-6.91, -10.37, 12.31], [-6.91, -6.91, 14.76], [-8.64, -8.64, 14.76], [-8.64, -8.64, 17.2], [-3.46, -6.91, 17.2], [-3.46, -10.37, 19.64], [-8.64, -8.64, 19.64], [-8.64, -8.64, 22.09], [-6.91, -10.37, 22.09], [-3.46, -10.37, 24.53], [-8.64, -8.64, 24.53], [-8.63, -8.64, 26.96], [-3.49, -6.91, 27.02], [-3.45, -10.34, 29.33], [-8.63, -8.64, 29.31], [-1.73, -5.18, 7.48], [-6.92, -3.46, 7.52], [-3.45, -6.91, 9.86], [-1.73, -5.18, 9.84], [-1.73, -5.18, 12.31], [-6.91, -6.91, 12.31], [-6.91, -3.46, 14.76], [-1.73, -5.18, 14.76], [-1.73, -5.18, 17.2], [-3.46, -3.46, 17.2], [-3.46, -6.91, 19.64], [-1.73, -5.18, 19.64], [-1.73, -5.18, 22.09], [-6.91, -6.91, 22.09], [-3.46, -6.91, 24.53], [-1.73, -5.18, 24.53], [-1.72, -5.18, 26.97], [-3.47, -3.46, 27.03], [-3.45, -6.94, 29.33], [-1.73, -5.26, 29.35], [-1.73, -1.73, 7.48], [-0.0, -0.0, 7.52], [-3.45, -3.46, 9.86], [-1.73, -1.73, 9.84], [-1.73, -1.73, 12.31], [-6.91, -3.46, 12.31], [-0.0, -0.0, 14.76], [-1.73, -1.73, 14.76], [-1.73, -1.73, 17.2], [-3.46, -0.0, 17.2], [-3.46, -3.46, 19.64], [-1.73, -1.73, 19.64], [-1.73, -1.73, 22.09], [-6.91, -3.46, 22.09], [-3.46, -3.46, 24.53], [-1.73, -1.73, 24.53], [-1.72, -1.73, 26.98], [-3.45, -0.01, 27.01], [-3.44, -3.51, 29.36], [-1.74, -1.81, 29.45], [-5.18, -12.1, 7.48], [-3.46, -10.37, 7.52], [-6.91, -13.82, 9.86], [-5.19, -12.09, 9.84], [-5.18, -12.09, 12.31], [-0.0, 0.0, 12.31], [-3.46, -10.37, 14.76], [-5.18, -12.09, 14.76], [-5.18, -12.09, 17.2], [-6.91, -10.37, 17.2], [-3.46, 0.0, 19.64], [-5.18, -12.09, 19.64], [-5.18, -12.09, 22.09], [-0.0, 0.0, 22.09], [-3.46, 0.0, 24.53], [-5.18, -12.09, 24.53], [-5.19, -12.1, 26.96], [-6.88, -10.37, 26.99], [-3.44, -0.05, 29.36], [-5.2, -12.14, 29.54], [-8.64, -12.1, 7.48], [-6.92, -10.37, 7.52], [-10.36, -13.82, 9.86], [-8.64, -12.09, 9.84], [-8.64, -12.09, 12.31], [-3.46, 0.0, 12.31], [-6.91, -10.37, 14.76], [-8.64, -12.09, 14.76], [-8.64, -12.09, 17.2], [-3.46, -10.37, 17.2], [0.0, 0.0, 19.64], [-8.64, -12.09, 19.64], [-8.64, -12.09, 22.09], [-3.46, 0.0, 22.09], [0.0, 0.0, 24.53], [-8.64, -12.09, 24.53], [-8.63, -12.1, 26.97], [-3.49, -10.36, 27.02], [-3.44, -13.77, 29.36], [-8.64, -12.02, 29.35], [-4.17, -2.71, 42.92], [-1.88, -6.67, 42.01], [-3.04, -4.69, 41.27], [-1.88, -6.66, 39.67], [-3.04, -4.69, 38.81], [-4.2, -2.72, 37.98], [-3.04, -4.7, 36.36], [-4.2, -2.73, 35.55], [-1.91, -6.65, 34.72], [-4.2, -2.8, 33.1], [-1.9, -2.55, 32.27], [-3.11, -4.53, 31.64], [-7.63, -4.69, 42.92], [-5.33, -8.64, 42.01], [-6.5, -6.67, 41.27], [-5.33, -8.64, 39.67], [-6.49, -6.67, 38.81], [-7.65, -4.69, 37.98], [-6.51, -6.66, 36.36], [-7.66, -4.68, 35.54], [-5.37, -8.64, 34.71], [-7.69, -4.63, 33.09], [-5.34, -4.82, 32.2], [-6.62, -6.74, 31.63], [-7.63, -8.64, 42.92], [-5.33, -12.59, 42.01], [-6.5, -10.62, 41.27], [-5.33, -12.59, 39.67], [-6.49, -10.62, 38.81], [-7.65, -8.64, 37.98], [-6.51, -10.62, 36.36], [-7.66, -8.64, 35.55], [-5.37, -12.57, 34.71], [-7.71, -8.64, 33.1], [-5.32, -8.64, 32.17], [-6.62, -10.55, 31.62], [-4.17, -6.66, 42.92], [-8.79, -10.62, 42.01], [-3.04, -8.64, 41.27], [-8.79, -10.61, 39.67], [-3.04, -8.64, 38.81], [-4.2, -6.67, 37.98], [-3.04, -8.64, 36.36], [-4.21, -6.67, 35.56], [-8.82, -10.63, 34.72], [-4.2, -6.7, 33.11], [-1.92, -6.61, 32.35], [-3.08, -8.64, 31.73], [-7.63, -12.59, 42.92], [-1.88, -2.72, 42.01], [-3.04, -0.74, 41.27], [-1.88, -2.71, 39.67], [-3.04, -0.74, 38.81], [-7.65, -12.59, 37.98], [-3.05, -0.75, 36.36], [-7.66, -12.6, 35.54], [-1.91, -2.69, 34.71], [-7.69, -12.66, 33.09], [-5.34, -12.46, 32.19], [-3.15, -0.58, 31.63], [-4.17, -10.61, 42.92], [-5.33, -0.74, 42.01], [-9.95, -12.59, 41.27], [-5.33, -0.74, 39.67], [-9.95, -12.59, 38.81], [-4.2, -10.61, 37.98], [-9.95, -12.58, 36.36], [-4.21, -10.61, 35.56], [-5.36, -0.77, 34.71], [-4.2, -10.58, 33.11], [-8.82, -10.68, 32.36], [-10.02, -12.75, 31.64], [-0.72, -0.74, 42.92], [-5.33, -4.69, 42.01], [-6.5, -2.72, 41.27], [-5.33, -4.69, 39.67], [-6.49, -2.72, 38.81], [-0.74, -0.74, 37.98], [-6.5, -2.71, 36.36], [-0.75, -0.73, 35.55], [-5.37, -4.71, 34.7], [-0.75, -0.66, 33.1], [-5.36, -0.91, 32.28], [-6.6, -2.88, 31.63]], "relaxed_positions_A": [[-5.18, -8.64, 7.48], [-3.46, -6.91, 7.52], [-6.91, -10.37, 9.86], [-5.19, -8.64, 9.84], [-5.18, -8.64, 12.31], [-3.46, -10.37, 12.31], [-3.46, -6.91, 14.76], [-5.18, -8.64, 14.76], [-5.18, -8.64, 17.2], [-6.91, -6.91, 17.2], [-6.91, -10.37, 19.64], [-5.18, -8.64, 19.64], [-5.18, -8.64, 22.09], [-3.46, -10.37, 22.09], [-6.91, -10.37, 24.53], [-5.18, -8.64, 24.53], [-5.2, -8.64, 26.95], [-6.89, -6.91, 26.97], [-6.92, -10.37, 29.34], [-5.19, -8.64, 29.48], [-5.18, -5.18, 7.48], [-3.46, -3.46, 7.52], [-6.91, -6.91, 9.86], [-5.19, -5.18, 9.84], [-5.18, -5.18, 12.31], [-3.46, -6.91, 12.31], [-3.46, -3.46, 14.76], [-5.18, -5.18, 14.76], [-5.18, -5.18, 17.2], [-6.91, -3.46, 17.2], [-6.91, -6.91, 19.64], [-5.18, -5.18, 19.64], [-5.18, -5.18, 22.09], [-3.46, -6.91, 22.09], [-6.91, -6.91, 24.53], [-5.18, -5.18, 24.53], [-5.19, -5.18, 26.96], [-6.9, -3.45, 27.0], [-6.92, -6.9, 29.34], [-5.2, -5.14, 29.47], [-5.18, -1.73, 7.48], [-3.46, -0.0, 7.52], [-6.91, -3.46, 9.86], [-5.19, -1.73, 9.84], [-5.18, -1.73, 12.31], [-3.46, -3.46, 12.31], [-3.46, 0.0, 14.76], [-5.18, -1.73, 14.76], [-5.18, -1.73, 17.2], [0.0, 0.0, 17.2], [-6.91, -3.46, 19.64], [-5.18, -1.73, 19.64], [-5.18, -1.73, 22.09], [-3.46, -3.46, 22.09], [-6.91, -3.46, 24.53], [-5.18, -1.73, 24.53], [-5.18, -1.72, 26.98], [-3.46, -13.81, 27.02], [-6.91, -3.42, 29.37], [-5.2, -1.64, 29.44], [-8.64, -8.64, 7.48], [-6.92, -6.91, 7.52], [-3.45, -10.37, 9.86], [-8.64, -8.64, 9.84], [-8.64, -8.64, 12.31], [-6.91, -10.37, 12.31], [-6.91, -6.91, 14.76], [-8.64, -8.64, 14.76], [-8.64, -8.64, 17.2], [-3.46, -6.91, 17.2], [-3.46, -10.37, 19.64], [-8.64, -8.64, 19.64], [-8.64, -8.64, 22.09], [-6.91, -10.37, 22.09], [-3.46, -10.37, 24.53], [-8.64, -8.64, 24.53], [-8.63, -8.64, 26.95], [-3.48, -6.92, 27.02], [-3.46, -10.33, 29.34], [-8.59, -8.64, 29.3], [-1.73, -5.18, 7.48], [-6.92, -3.46, 7.52], [-3.45, -6.91, 9.86], [-1.73, -5.18, 9.84], [-1.73, -5.18, 12.31], [-6.91, -6.91, 12.31], [-6.91, -3.46, 14.76], [-1.73, -5.18, 14.76], [-1.73, -5.18, 17.2], [-3.46, -3.46, 17.2], [-3.46, -6.91, 19.64], [-1.73, -5.18, 19.64], [-1.73, -5.18, 22.09], [-6.91, -6.91, 22.09], [-3.46, -6.91, 24.53], [-1.73, -5.18, 24.53], [-1.73, -5.18, 26.97], [-3.46, -3.47, 27.02], [-3.46, -6.94, 29.34], [-1.71, -5.27, 29.35], [-1.73, -1.73, 7.48], [-0.0, -0.0, 7.52], [-3.45, -3.46, 9.86], [-1.73, -1.73, 9.84], [-1.73, -1.73, 12.31], [-6.91, -3.46, 12.31], [0.0, 0.0, 14.76], [-1.73, -1.73, 14.76], [-1.73, -1.73, 17.2], [-3.46, 0.0, 17.2], [-3.46, -3.46, 19.64], [-1.73, -1.73, 19.64], [-1.73, -1.73, 22.09], [-6.91, -3.46, 22.09], [-3.46, -3.46, 24.53], [-1.73, -1.73, 24.53], [-1.73, -1.73, 26.98], [-3.45, -0.01, 27.0], [-3.45, -3.52, 29.38], [-1.74, -1.82, 29.44], [-5.18, -12.1, 7.48], [-3.46, -10.37, 7.52], [-6.91, -13.82, 9.86], [-5.19, -12.09, 9.84], [-5.18, -12.09, 12.31], [0.0, 0.0, 12.31], [-3.46, -10.37, 14.76], [-5.18, -12.09, 14.76], [-5.18, -12.09, 17.2], [-6.91, -10.37, 17.2], [-3.46, 0.0, 19.64], [-5.18, -12.09, 19.64], [-5.18, -12.09, 22.09], [0.0, 0.0, 22.09], [-3.46, 0.0, 24.53], [-5.18, -12.09, 24.53], [-5.19, -12.1, 26.96], [-6.89, -10.37, 26.97], [-3.45, -0.04, 29.37], [-5.2, -12.14, 29.47], [-8.64, -12.1, 7.48], [-6.92, -10.37, 7.52], [-10.36, -13.82, 9.86], [-8.64, -12.09, 9.84], [-8.64, -12.09, 12.31], [-3.46, 0.0, 12.31], [-6.91, -10.37, 14.76], [-8.64, -12.09, 14.76], [-8.64, -12.09, 17.2], [-3.46, -10.37, 17.2], [0.0, 0.0, 19.64], [-8.64, -12.09, 19.64], [-8.64, -12.09, 22.09], [-3.46, 0.0, 22.09], [0.0, 0.0, 24.53], [-8.64, -12.09, 24.53], [-8.64, -12.1, 26.97], [-3.48, -10.36, 27.02], [-3.45, -13.76, 29.38], [-8.62, -12.01, 29.35], [-4.19, -2.72, 42.75], [-1.9, -6.67, 41.85], [-3.06, -4.69, 41.11], [-1.9, -6.67, 39.5], [-3.06, -4.69, 38.65], [-4.22, -2.72, 37.81], [-3.05, -4.7, 36.26], [-4.21, -2.74, 35.45], [-1.92, -6.66, 34.68], [-4.2, -2.79, 33.04], [-1.92, -2.55, 32.31], [-3.14, -4.47, 31.6], [-7.65, -4.69, 42.75], [-5.35, -8.64, 41.85], [-6.52, -6.67, 41.11], [-5.35, -8.64, 39.5], [-6.51, -6.67, 38.65], [-7.67, -4.69, 37.81], [-6.52, -6.66, 36.25], [-7.67, -4.67, 35.44], [-5.37, -8.64, 34.67], [-7.69, -4.63, 33.03], [-5.34, -4.81, 32.24], [-6.62, -6.73, 31.6], [-7.65, -8.64, 42.75], [-5.35, -12.59, 41.85], [-6.52, -10.62, 41.11], [-5.35, -12.59, 39.5], [-6.51, -10.62, 38.65], [-7.67, -8.64, 37.81], [-6.52, -10.62, 36.25], [-7.67, -8.64, 35.44], [-5.37, -12.57, 34.68], [-7.72, -8.64, 33.02], [-5.33, -8.64, 32.2], [-6.61, -10.55, 31.6], [-4.19, -6.66, 42.75], [-8.81, -10.62, 41.85], [-3.06, -8.64, 41.11], [-8.81, -10.61, 39.5], [-3.06, -8.64, 38.65], [-4.22, -6.67, 37.81], [-3.05, -8.64, 36.26], [-4.22, -6.67, 35.46], [-8.84, -10.63, 34.68], [-4.2, -6.7, 33.02], [-1.92, -6.59, 32.36], [-3.11, -8.64, 31.65], [-7.65, -12.59, 42.75], [-1.9, -2.72, 41.85], [-3.06, -0.74, 41.11], [-1.9, -2.72, 39.5], [-3.06, -0.74, 38.65], [-7.67, -12.59, 37.81], [-3.06, -0.75, 36.26], [-7.67, -12.61, 35.44], [-1.92, -2.7, 34.69], [-7.69, -12.65, 33.03], [-5.35, -12.47, 32.24], [-3.15, -0.57, 31.61], [-4.19, -10.61, 42.75], [-5.35, -0.75, 41.85], [-9.97, -12.59, 41.11], [-5.35, -0.74, 39.5], [-9.97, -12.59, 38.65], [-4.22, -10.62, 37.81], [-9.96, -12.58, 36.26], [-4.22, -10.61, 35.46], [-5.37, -0.77, 34.69], [-4.2, -10.58, 33.02], [-8.83, -10.69, 32.36], [-10.05, -12.81, 31.6], [-0.74, -0.74, 42.75], [-5.35, -4.69, 41.85], [-6.52, -2.72, 41.11], [-5.35, -4.69, 39.5], [-6.51, -2.72, 38.65], [-0.76, -0.74, 37.81], [-6.51, -2.71, 36.26], [-0.76, -0.72, 35.45], [-5.37, -4.71, 34.68], [-0.75, -0.67, 33.04], [-5.37, -0.91, 32.31], [-6.61, -2.89, 31.61]], "largest_force_eV_per_A": 0.079}, "notes_on_the_results": {"warnings": ["The Fermi level has reached r²SCAN's own conduction band, whose carriers hold it back, so the barriers are less sure. The edges are read just behind the relaxed atoms.", "A negative barrier's size isn't reliable, since the edges were corrected after the charge had settled, and the k-mesh misses the band's extremum. It means that there is little or no barrier, and that the other is about the gap."]}, "run_times": ["structure search with the learned potential PET-MAD and D3 (244 atoms): 368 s on 16 vCPUs (AMD EPYC).", "r²SCAN+rVV10 potentials and edges of a bulk crystal in our DFT code (2 atoms): 4 s on 16 vCPUs (AMD EPYC).", "HSE06 band edges of a bulk crystal in our DFT code (2 atoms): 5 s on 16 vCPUs (AMD EPYC).", "r²SCAN+rVV10 relaxation of a slab in our DFT code, 3 runs (84 to 244 atoms): 163 to 1,212 s each on 16 vCPUs (Intel Xeon).", "r²SCAN+rVV10 single point of a slab in our DFT code (244 atoms): 273 s on 60 vCPUs (Intel Xeon).", "r²SCAN+rVV10 single point of a slab in our DFT code, 2 runs (84 to 160 atoms): 73 to 238 s each on 16 vCPUs (Intel Xeon)."]}